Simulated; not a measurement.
{"formula": "Rb2LiTiSb2", "space_group": "Ibam", "property": "Bader charges", "method": {"name": "r²SCAN+rVV10, with Bader's analysis of the density", "program": "our DFT code", "known_error": "In our tests on over 100 crystals, our DFT code's and VASP's mean charges of an element differed by 0.01 e in the median, and by about 0.3 e at most, in perchlorates, where our DFT code's match a calculation with all the electrons."}, "notes": ["A Bader charge is not an oxidation state: in a salt it's usually smaller, and in an alloy it also counts how the atoms share the space.", "Our own script averages the atoms' charges, and gives any maximum of the density on a bond between two like atoms of a non-metal or metalloid to those atoms.", "The values leave out spin–orbit coupling.", "The remaining notes are on the crystal's structure and ground state.", "Without a U, the gap in r²SCAN+rVV10 of a compound with moments on an open d shell can be several times too narrow.", "r²SCAN+rVV10 can choose the wrong magnetic order, or give one to a crystal that really has none."], "values": {"mean_charges_e": {"Rb": 0.72, "Li": 0.87, "Ti": 1.23, "Sb": -1.77}, "mean_basin_volumes_Å3": {"Rb": 31.4, "Li": 4.3, "Ti": 14.7, "Sb": 55.8}}, "structure": {"cell": {"a": 6.941, "b": 16.394, "c": 6.808}, "sites": [["Rb", "8j", 0.2254, 0.1756, 0], ["Li", "4a", 0, 0, 0.25], ["Ti", "4b", 0.5, 0, 0.25], ["Sb", "8j", 0.23, 0.41, 0]], "relaxed_in": "r²SCAN+rVV10", "starting_structure": "a guess, made by putting other elements into another crystal's structure, and relaxing or resizing it with learned potentials"}, "ground_state": {"method": "r²SCAN+rVV10", "program": "our DFT code", "energy_above_hull_meV_per_atom": 0, "magnetic_order": "antiferromagnetic"}, "run_times": {"this_property": ["Our DFT code, r²SCAN+rVV10 single point with Bader charges (24 atoms, 64 k-points, spin-polarised): 1.9 min on 16 vCPUs (Intel Xeon)."]}}